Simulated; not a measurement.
{"film": "amorphous In–Ga–Zn oxide (In:Ga:Zn = 4:2:3)", "defect": "one added O", "series": "Added O atoms in amorphous In–Ga–Zn oxide (In:Ga:Zn = 4:2:3), from site to site", "method": "Plane-wave PAW DFT in our DFT code, at the one k-point (¼, ¼, ¼) and at the film's own fixed lattice. r²SCAN found the structures, with the middle of a smooth cutoff at 330 eV in the searches and then at 540 eV. HSE06, DD-PBE0 and HISS are single points at those structures, at 510 eV. DD-PBE0 has 1/ε∞ = 0.267 of exact exchange, by the film's calculated ε∞, and HISS is a double range-separated hybrid. An even number of electrons was relaxed without spin, and then tested for a lower magnetic state in r²SCAN, but in the hybrids only at a peroxide's saddles with a narrow gap. \"HSE06, relaxed\" is no single point, but has each structure converged again in HSE06. At each charge DFT relaxed starting structures about the site. Where a first round of those gave a form of the wanted sort, with an even number of electrons, a learned potential proposed more. The lowest form of that sort was taken, which needn't be the lowest in the cell. Where hops were searched, it then settled, step by step, into any lower minimum that it reaches with its charge kept, either over less than 0.2 eV or, if that minimum is no hop away, by a way no higher than its lowest hop. The film wasn't annealed about it. At −2 the added O is an oxide ion like the rest, and is taken to be the one that is left over when all O are matched to the perfect film's sites by the least movement. At 0 two O are bonded, as a peroxide. The first starts lay within about 3.5 Å of the chosen O, and were followed wherever they relaxed to. The charge −1, which has one hole within 4.2 Å of the added O, was searched from their forms. A single hole counts as trapped if two atoms have at least 0.45 of its spin in r²SCAN, by Hirshfeld's moments. r²SCAN tends to spread a hole, and to distort the film too little about it. It may find none where a hybrid would, and the hybrids' single points may bind one too weakly. That, or a missed form, would make the correlation energy U too low. So a hole was also relaxed in HSE06 directly, with the metals pushed back from one O near the defect, and the spin set there. It began from r²SCAN's lowest minimum, or from the form with no hole, and r²SCAN's starts may include its result. In \"HSE06, relaxed\", levels and comparisons between sites take the lower of the two forms, unless that hole went over 4.2 Å away. Where it's over 0.1 eV the lower, those comparisons leave out the other methods' values that involve this charge, as a film's means always do. They leave out those values in every method where HSE06's hole didn't stay at the defect, and r²SCAN's lies over 0.2 eV above one that spread or went elsewhere. A hop moves the defect by over 1.5 Å, or changes which anions are bonded to each other. It keeps its charge all the way, and in r²SCAN has a barrier back of at least 0.15 eV. Ways on which the charge leaves for a band weren't aimed at, and don't count. An oxide ion often moves by pushing on the next, so any O within 3 Å of it may make that move. But where the spare's own place moves no more than 1.5 Å, it's called a rearrangement, and isn't ranked among the ion's hops. A peroxide's paths were searched without spin, so a lower one on which its two holes part would be missed. A hop's barrier is r²SCAN's highest saddle over the start, with no zero-point energy or correction for images. Where it has several, those within 0.1 eV of that one were tested too, and some lower ones, as where its prefactor is large. So was every saddle at which a peroxide's bond is over 1.6 Å long, or shared with a third O, as the hybrids raise those. Its rate adds the waiting time over any of them that lengthens the wait by a quarter or more in some method. An untested one may still be the slowest. A rate is along that one way, and counts no time in any minimum but the start. A hop's end may fall further. A single hop may be undone, so these aren't the activation energies of diffusion. Climbing-image nudged elastic bands (NEBs) ran towards the likeliest neighbouring minima. A saddle was sought at each hump, and any that converged was relaxed down both sides, until saddles, or NEBs with no hump, joined the two ends, or a few rounds had run. The lowest hops found are given, with each sort of end in turn. Rates are from harmonic transition-state theory with quantum modes and no thermal expansion, times Skodje and Truhlar's tunnelling factor for a parabolic barrier. A prefactor is one saddle's rate divided by exp(−barrier/kT), so it includes the zero-point energy, which the barrier leaves out. Every method's rate has r²SCAN's prefactor, in which any other mode within 15 cm⁻¹ of zero counts as 15. The modes are the whole cell's, at the lower cutoff. Structures and charges are r²SCAN's. A way that was still unjoined after a few rounds of NEBs was dropped, unless those put it under every joined hop, in which case more were run. In, Ga and Zn count as bonded to O, F or N within 2.65, 2.35 and 2.5 Å, and to Cl within 0.35 more. Two anions are bonded within 2.1 Å, or 2.3 with Cl. A metal's count of O leaves out an added O₂. Its bond to O is broken or made if it passes that length by 0.15 Å on both sides.", "film's_making": "The film is modelled by 6 cubic, periodic and stoichiometric cells of 168 atoms, with no surface and no hydrogen of their own. A learned potential cooled each from a melt, at 10 K/ps from 1,900 to 700 K, at no pressure. 2 more of this film's cells were dropped for beginning to crystallise. r²SCAN relaxed the cells to zero pressure, though a cube keeps a shear stress of about 1 GPa, and aged them: it put a vacancy (neutral, and +2) or a proton at each O, or a hydride beside each metal atom, relaxed, undid that and relaxed again, and kept any form that was over 0.04 eV lower with no O–O or metal–metal bond. A wider search can still find lower ones. A sputtered or ALD film isn't made so, and its structure may differ.", "known_errors": "At 14 sites of seven such defects in two compositions, r²SCAN's search was repeated with about twice the starts and paths. Two, of F and Cl in an O's place, found lower starts and hadn't ended. Of the others' 14 lowest barriers, eight stayed within 0.05 eV, and six fell, by 3 to 23%, so a lower hop is often missed. Converged again in cells four times as large, in r²SCAN at the lower cutoff, 13 barriers moved by 0.06 eV (root mean square; 4% of their mean), and one of them by about 20%. Another, which moves 26 atoms, didn't converge there. At the same structures, 94 r²SCAN barriers, none of them O₂'s, differed in VASP by 0.05 eV (root mean square; 4% of their mean), and the oxide ion's by 9%. Against the RPA at the same structures, 131 barriers of F, Cl, N₂ and the oxide ion differed by 8% in r²SCAN, 4% in HSE06, 5% in DD-PBE0 and 14% in HISS (root mean squares, over their mean of 1.3 eV). But 31 of a peroxide were on average 5% under the RPA's in r²SCAN, and 28% over it in HSE06, 33% in DD-PBE0 and 55% in HISS. These defects' prefactors weren't tested, and nor was the harmonic approximation.", "lab_check": "We know of no measured barrier or rate that is surely this defect's, so these values are unchecked.", "cell": {"atoms": "In32 Ga16 Zn24 O96", "side_Å": 12.96, "film's_density_g/cm³": 6.04}, "site": "cell 4, site 127, an O that was chosen at random, apart from its cell's others", "charges": [{"charge": "−2", "start": {"it_is": "an oxide ion", "its_anions": [{"atom": "O", "its_metals_(and_how_many_O_each_has)": "Ga at 1.92 Å (5 O), Zn at 1.96 Å (4 O), Ga at 2.06 Å (5 O), In at 2.23 Å (6 O)", "Bader_charge_e": -1.32}]}, "other_charges'_lowest_forms,_with_electrons_at_the_conduction_edge": {"0": {"away_Å": 3.5, "over_this_start,_with_that_move_but_no_barrier_eV": {"r²SCAN": 0.55, "HSE06": 0.57, "DD-PBE0": 1.26, "HISS": 0.9, "HSE06, relaxed": 0.63}}, "−1": {"away_Å": 2.6, "over_this_start,_with_that_move_but_no_barrier_eV": {"r²SCAN": 0.78, "HSE06": 1.06, "DD-PBE0": 1.42, "HISS": 1.4, "HSE06, relaxed": 1.08}}}, "search": "22 relaxations at neighbouring places, 13 NEBs and 13 saddles, some of which may be the same", "hops": [{"hop": "the spare oxide ion moves on", "the_spare's_place_moves,_whichever_O_takes_it,_by_Å": 1.66, "saddles_on_the_way": 1, "film's_change": {"furthest_move": "O by 1.66 Å", "move_over_0.5_Å": "12 O, 1 In and 1 Ga", "bonds_broken": "5 In–O, 2 Ga–O and 1 Zn–O", "bonds_made": "3 In–O, 1 Ga–O and 2 Zn–O"}, "saddle": {"its_unstable_mode_moves_most": "O", "moving_O's_metals": "Zn at 1.90 Å (4 O), Ga at 1.90 Å (4 O), In at 2.16 Å (6 O)", "atoms_within_3.5_Å_of_the_moving_O_xyz": "O 0.00 0.00 0.00; Zn -0.44 -0.72 -1.70; Ga 0.39 -0.37 1.82; In 0.51 2.09 0.15; O -0.49 1.23 2.05; Zn -2.28 0.44 1.15; O 2.15 -0.89 1.64; O 1.29 -1.88 -1.82; O -1.11 0.93 -2.73; O -2.10 -1.69 -1.55; In 1.84 -2.50 0.30; O 2.34 1.96 1.08; O -0.12 -3.29 0.27; Zn -2.08 -2.62 0.16; O -2.58 -1.39 1.67; O -1.52 3.06 -0.38; Zn 3.36 0.39 0.64; O -0.17 -1.61 3.05; O 1.20 2.68 -1.86", "imaginary_wavenumber_cm⁻¹": 67}, "end": {"it_is": "an oxide ion", "its_anions": [{"atom": "O", "its_metals_(and_how_many_O_each_has)": "Ga at 1.86 Å (4 O), Ga at 1.89 Å (5 O), Zn at 2.24 Å (5 O), In at 2.25 Å (6 O)", "Bader_charge_e": -1.31}]}, "end_over_the_start_eV": {"r²SCAN": -0.27, "HSE06": -0.46, "DD-PBE0": -0.5, "HISS": -0.78, "HSE06, relaxed": -0.47}, "barrier_eV": {"r²SCAN": 0.38, "HSE06": 0.3, "DD-PBE0": 0.3, "HISS": 0.27, "HSE06, relaxed": 0.31}, "barrier's_range_across_methods": {"eV": 0.11, "percent_of_their_mean": 36}, "zero-point_change_eV": 0.02, "rates": {"100 °C": {"prefactor_THz": 2.1, "log10_of_the_rate_per_second": {"r²SCAN": 7.2, "HSE06": 8.2, "DD-PBE0": 8.3, "HISS": 8.7, "HSE06, relaxed": 8.2}, "range_in_decades": 1.5}, "250 °C": {"prefactor_THz": 2.4, "log10_of_the_rate_per_second": {"r²SCAN": 8.7, "HSE06": 9.5, "DD-PBE0": 9.5, "HISS": 9.8, "HSE06, relaxed": 9.4}, "range_in_decades": 1.1}, "400 °C": {"prefactor_THz": 2.5, "log10_of_the_rate_per_second": {"r²SCAN": 9.6, "HSE06": 10.1, "DD-PBE0": 10.2, "HISS": 10.4, "HSE06, relaxed": 10.1}, "range_in_decades": 0.8}}, "notes": ["Much of the cell rearranges on the way, so its barrier and prefactor may depend strongly on the cell's size."]}, {"hop": "the spare oxide ion moves on", "the_spare's_place_moves,_whichever_O_takes_it,_by_Å": 7.27, "saddles_on_the_way": 3, "film's_change": {"furthest_move": "O by 2.40 Å", "move_over_0.5_Å": "6 O and 1 Zn", "bonds_broken": "5 In–O, 2 Ga–O and 2 Zn–O", "bonds_made": "4 In–O and 3 Zn–O"}, "saddle": {"its_unstable_mode_moves_most": "Zn", "moving_O's_metals": "Zn at 1.87 Å (4 O), In at 2.21 Å (6 O), In at 2.47 Å (6 O), Zn at 2.48 Å (4 O)", "atoms_within_3.5_Å_of_the_moving_O_xyz": "O 0.00 0.00 0.00; Zn -1.27 0.66 -1.21; In -1.38 -1.13 1.31; In 1.11 2.20 0.14; Zn 0.62 -2.35 -0.52; O 0.53 -1.02 2.29; O 2.54 0.79 -0.59; O -2.64 -0.58 -0.38; In 2.46 -0.47 1.34; O -0.58 2.57 1.33; In 0.01 1.13 2.85; O 0.88 -1.97 -2.35; O -0.56 -3.07 0.75; O 2.49 -2.07 0.01; O 1.98 1.38 2.19; O -0.83 0.55 -3.15; O -1.99 0.42 2.67; In 2.74 -0.77 -2.00", "imaginary_wavenumber_cm⁻¹": 109}, "end": {"it_is": "an oxide ion", "its_anions": [{"atom": "O", "its_metals_(and_how_many_O_each_has)": "Zn at 1.88 Å (5 O), Zn at 1.96 Å (4 O), In at 2.12 Å (7 O)", "Bader_charge_e": -1.28}]}, "end_over_the_start_eV": {"r²SCAN": 0.37, "HSE06": 0.3, "DD-PBE0": 0.28, "HISS": 0.08, "HSE06, relaxed": 0.3}, "barrier_eV": {"r²SCAN": 0.53, "HSE06": 0.49, "DD-PBE0": 0.46, "HISS": 0.3, "HSE06, relaxed": 0.48}, "barrier's_range_across_methods": {"eV": 0.23, "percent_of_their_mean": 50}, "zero-point_change_eV": 0.05, "other_saddles_that_slow_it": [{"over_r²SCAN's_highest_eV": {"r²SCAN": -0.11, "HSE06": -0.07, "DD-PBE0": -0.06, "HISS": 0.01}, "imaginary_wavenumber_cm⁻¹": 74, "zero-point_change_eV": 0.02, "prefactor_THz": {"100 °C": 3.7, "250 °C": 4.5, "400 °C": 4.9}}], "rates": {"100 °C": {"prefactor_THz": 0.63, "log10_of_the_rate_per_second": {"r²SCAN": 4.7, "HSE06": 5.2, "DD-PBE0": 5.5, "HISS": 7.7, "HSE06, relaxed": 5.3}, "range_in_decades": 3.0}, "250 °C": {"prefactor_THz": 0.87, "log10_of_the_rate_per_second": {"r²SCAN": 6.9, "HSE06": 7.2, "DD-PBE0": 7.4, "HISS": 9.0, "HSE06, relaxed": 7.3}, "range_in_decades": 2.1}, "400 °C": {"prefactor_THz": 1.0, "log10_of_the_rate_per_second": {"r²SCAN": 8.1, "HSE06": 8.3, "DD-PBE0": 8.5, "HISS": 9.7, "HSE06, relaxed": 8.4}, "range_in_decades": 1.6}}, "notes": ["Its rates count the other saddle given too, while the barrier and the prefactor beside them are those of r²SCAN's highest alone. A height over it is from single points at both saddles, as the search left them, with spin tested only at a narrow gap. Relaxed HSE06 takes HSE06's."]}], "barriers_of_the_other_hops_that_were_found,_in_r²SCAN_at_the_lower_cutoff_eV": [1.03, 1.04, 1.17, 1.24], "notes": ["r²SCAN's search also met a minimum 0.76 eV under the start, with the defect 4.2 Å away and 7 of the atoms moved by over 0.5 Å."]}, {"charge": "0", "start": {"it_is": "a peroxide ion", "bonds": ["O–O at 1.452 Å"], "its_anions": [{"atom": "O", "its_metals_(and_how_many_O_each_has)": "Zn at 1.91 Å (4 O), Zn at 2.05 Å (5 O)", "Bader_charge_e": -0.7}, {"atom": "O", "its_metals_(and_how_many_O_each_has)": "In at 2.13 Å (6 O), In at 2.28 Å (7 O), In at 2.52 Å (6 O)", "Bader_charge_e": -0.71}]}, "other_charges'_lowest_forms,_with_electrons_at_the_conduction_edge": {"−1": {"away_Å": 4.4, "over_this_start,_with_that_move_but_no_barrier_eV": {"r²SCAN": 0.22, "HSE06": 0.48, "DD-PBE0": 0.16, "HISS": 0.5, "HSE06, relaxed": 0.45}}, "−2": {"away_Å": 3.5, "over_this_start,_with_that_move_but_no_barrier_eV": {"r²SCAN": -0.55, "HSE06": -0.57, "DD-PBE0": -1.26, "HISS": -0.9, "HSE06, relaxed": -0.63}}}, "search": "36 relaxations at neighbouring places, 12 NEBs and 15 saddles, some of which may be the same", "hops": [{"hop": "the O–O bond passes to another pair of O", "saddles_on_the_way": 2, "film's_change": {"furthest_move": "O by 2.31 Å", "move_over_0.5_Å": "2 O", "bonds_broken": "2 In–O", "bonds_made": "1 In–O and 1 Zn–O"}, "saddle": {"its_unstable_mode_moves_most": "O", "bonds": ["O–O at 1.884 Å", "O–O at 2.013 Å"], "its_anions": [{"atom": "O", "its_metals_(and_how_many_O_each_has)": "Zn at 1.94 Å (4 O), In at 2.08 Å (6 O), In at 2.16 Å (6 O)", "Bader_charge_e": -0.99}, {"atom": "O", "its_metals_(and_how_many_O_each_has)": "Zn at 1.98 Å (5 O), Zn at 2.11 Å (5 O), In at 2.17 Å (6 O)", "Bader_charge_e": -1.06}, {"atom": "O", "its_metals_(and_how_many_O_each_has)": "Zn at 2.24 Å (5 O), In at 2.29 Å (6 O), In at 2.63 Å (6 O)", "Bader_charge_e": -0.67}], "moving_O's_metals": "Zn at 2.24 Å (5 O), In at 2.29 Å (6 O), In at 2.63 Å (6 O)", "atoms_within_3.5_Å_of_the_moving_O_xyz": "O 0.00 0.00 0.00; O -0.98 1.57 0.34; O 1.68 -1.08 -0.26; Zn 1.86 0.75 -0.99; In -1.02 -1.21 1.66; Zn -0.91 1.74 -1.59; O 0.67 -0.19 2.53; In 0.63 1.87 1.74; O 1.57 2.45 -0.03; O 0.74 1.24 -2.55; Zn 0.03 -0.63 -2.99; O -1.88 -2.44 0.04; O -1.79 0.14 -2.58; In 2.12 -1.79 1.74; O 0.23 -2.44 -2.22; O -2.54 0.11 2.18; In -2.82 -1.28 -1.48; O 0.27 -2.96 1.75", "imaginary_wavenumber_cm⁻¹": 329}, "end": {"it_is": "a peroxide ion", "bonds": ["O–O at 1.492 Å"], "its_anions": [{"atom": "O", "its_metals_(and_how_many_O_each_has)": "Zn at 2.01 Å (5 O), In at 2.16 Å (6 O), In at 2.29 Å (5 O)", "Bader_charge_e": -0.74}, {"atom": "O", "its_metals_(and_how_many_O_each_has)": "In at 2.19 Å (6 O), Zn at 2.46 Å (5 O), In at 2.53 Å (6 O)", "Bader_charge_e": -0.66}]}, "end_over_the_start_eV": {"r²SCAN": 0.33, "HSE06": 0.44, "DD-PBE0": 0.45, "HISS": 0.59, "HSE06, relaxed": 0.44}, "barrier_eV": {"r²SCAN": 0.97, "HSE06": 1.42, "DD-PBE0": 1.48, "HISS": 1.85, "HSE06, relaxed": 1.43}, "barrier's_range_across_methods": {"eV": 0.88, "percent_of_their_mean": 61}, "zero-point_change_eV": -0.08, "rates": {"100 °C": {"prefactor_THz": 16.0, "log10_of_the_rate_per_second": {"r²SCAN": 0.1, "HSE06": -6.0, "DD-PBE0": -6.8, "HISS": -11.8, "HSE06, relaxed": -6.1}, "range_in_decades": 11.8}, "250 °C": {"prefactor_THz": 10.0, "log10_of_the_rate_per_second": {"r²SCAN": 3.6, "HSE06": -0.7, "DD-PBE0": -1.2, "HISS": -4.8, "HSE06, relaxed": -0.8}, "range_in_decades": 8.4}, "400 °C": {"prefactor_THz": 8.7, "log10_of_the_rate_per_second": {"r²SCAN": 5.7, "HSE06": 2.3, "DD-PBE0": 1.9, "HISS": -0.9, "HSE06, relaxed": 2.2}, "range_in_decades": 6.6}}}], "barriers_of_the_other_hops_that_were_found,_in_r²SCAN_at_the_lower_cutoff_eV": [1.12, 1.34, 1.63, 1.72, 1.76, 1.8, 1.94], "notes": ["In r²SCAN, HSE06, DD-PBE0, HISS and relaxed HSE06, another charge's lowest form lies under the top of every hop that was found, so it may sooner change its charge in a film that has free electrons. Doing so in place may take more."]}], "note_on_the_runs": "A run of rough relaxations has up to four, with the time of all and the steps of the longest.", "run_times": ["rough r²SCAN relaxations of a search, in our DFT code, 15 runs (169 atoms): 290 to 1,614 s each on 4 vCPUs (AMD EPYC, Intel Xeon).", "rough r²SCAN bands, with their saddles and descents, in our DFT code, 25 runs (169 atoms): 501 to 5,219 s each on 4 vCPUs (AMD EPYC, Intel Xeon).", "r²SCAN saddle search and single point, in our DFT code, 3 runs (169 atoms): 241 to 1,017 s each on 8 vCPUs (AMD EPYC, Intel Xeon).", "single points in HSE06, DD-PBE0, HISS, with the search for lower states, in our DFT code, 6 runs (169 atoms): 690 to 1,933 s each on 16 vCPUs (AMD EPYC, Intel Xeon).", "HSE06 saddle search and single point, in our DFT code, 3 runs (169 atoms): 831 to 1,954 s each on 16 vCPUs (AMD EPYC, Intel Xeon).", "r²SCAN relaxation and single point, in our DFT code, 3 runs (169 atoms): 193 to 594 s each on 8 vCPUs (AMD EPYC, Intel Xeon).", "HSE06 relaxation and single point, in our DFT code, 3 runs (169 atoms): 372 to 635 s each on 16 vCPUs (AMD EPYC).", "the whole cell's rough r²SCAN force constants, by finite differences, in our DFT code, 5 runs (169 atoms): 12,268 to 17,329 s each on 4 vCPUs (AMD EPYC).", "the whole cell's rough r²SCAN force constants, by finite differences, in our DFT code, 2 runs (169 atoms): 182 to 209 s each on one H100.", "single points in r²SCAN, HSE06, DD-PBE0, HISS, with the search for lower states, in our DFT code, 3 runs (169 atoms): 46 to 57 s each on one H100."]}